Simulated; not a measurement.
{"film": "PtSi", "about": "The clean faces of a conductor for atomic layer deposition.", "method": "Plane-wave PAW DFT, with no Hubbard U or spin–orbit coupling. rev-vdW-DF2 made the structures, and the other functionals are single points on those. Each energy had a search for lower electronic states, and is extrapolated to no smearing. optB88-vdW is close kin to rev-vdW-DF2, so their agreement shows little, and RPBE has no dispersion, which leaves layered and molecular crystals strained or unbound. Each slab is at least 12 Å thick, with the same ending on both sides and its middle held, and was shaken and relaxed in the face's smallest cell, so no larger reconstruction was searched. optB88-vdW and RPBE have spin on a slab only where rev-vdW-DF2 found a moment. Only up to nine faces with the smallest cells were tried, and none whose two sides can't be alike. Surface energies are at the middle of the range of chemical potentials, whose limits are where the film lies beside its neighbours among the solids that were calculated, by each functional's static energies. The indices are those of a cell with sides of 5.657, 3.626 and 5.967 Å.", "lab_check": "These surface energies and work functions haven't been checked against measurements.", "crystal_in_rev-vdW-DF2": {"space_group": "Pnma (62)", "cell_of_the_indices": {"a_Å": 5.657, "b_Å": 3.626, "c_Å": 5.967, "alpha": 90.0, "beta": 90.0, "gamma": 90.0}}, "Si-poor_and_rich_neighbours": {"rev-vdW-DF2": ["Pt6Si5", "Si"], "r²SCAN+rVV10": ["Pt6Si5", "Si"], "optB88-vdW": ["Pt6Si5", "Si"], "RPBE": ["Pt6Si5", "Si"]}, "faces": [{"face": "(011), ending 4", "outer_planes_as_cut_with_their_depths_in_Å": "Si2 0.0; Pt2 0.9; Pt2 1.2; Si2 2.1", "cell_in_Å²": 39.5, "surface_energy_in_J/m²": {"rev-vdW-DF2": 1.33, "r²SCAN+rVV10": 1.51, "optB88-vdW": 1.22, "RPBE": 0.92}, "work_function_in_eV": {"rev-vdW-DF2": 5.07, "r²SCAN+rVV10": 5.06, "optB88-vdW": 5.1, "RPBE": 4.8}, "largest_move_in_rev-vdW-DF2_in_Å": 0.29}, {"face": "(111), ending 3", "outer_planes_as_cut_with_their_depths_in_Å": "Pt 0.0; Si 0.8; Pt 1.1; Si2 1.2", "cell_in_Å²": 45.0, "surface_energy_in_J/m²": {"rev-vdW-DF2": 1.43, "r²SCAN+rVV10": 1.62, "optB88-vdW": 1.31, "RPBE": 1.0}, "work_function_in_eV": {"rev-vdW-DF2": 5.23, "r²SCAN+rVV10": 5.18, "optB88-vdW": 5.24, "RPBE": 4.9}, "largest_move_in_rev-vdW-DF2_in_Å": 0.7}, {"face": "(111), ending 4", "outer_planes_as_cut_with_their_depths_in_Å": "Si 0.0; Pt 0.3; Si 0.4; Si 0.5", "cell_in_Å²": 45.0, "surface_energy_in_J/m²": {"rev-vdW-DF2": 1.43, "r²SCAN+rVV10": 1.64, "optB88-vdW": 1.31, "RPBE": 1.05}, "rev-vdW-DF2_at_the_Si-poor_and_rich_limits": [1.52, 1.34], "work_function_in_eV": {"rev-vdW-DF2": 4.99, "r²SCAN+rVV10": 4.96, "optB88-vdW": 5.01, "RPBE": 4.72}, "largest_move_in_rev-vdW-DF2_in_Å": 0.39}, {"face": "(101), ending 6", "outer_planes_as_cut_with_their_depths_in_Å": "Pt 0.0; Pt 0.1; Si 0.2; Si 0.9", "cell_in_Å²": 29.8, "surface_energy_in_J/m²": {"rev-vdW-DF2": 1.48, "r²SCAN+rVV10": 1.69, "optB88-vdW": 1.32, "RPBE": 1.04}, "work_function_in_eV": {"rev-vdW-DF2": 5.21, "r²SCAN+rVV10": 5.13, "optB88-vdW": 5.23, "RPBE": 4.85}, "largest_move_in_rev-vdW-DF2_in_Å": 0.27}, {"face": "(101), ending 3", "outer_planes_as_cut_with_their_depths_in_Å": "Si 0.0; Si 0.7; Pt 0.8; Pt 0.9", "cell_in_Å²": 29.8, "surface_energy_in_J/m²": {"rev-vdW-DF2": 1.5, "r²SCAN+rVV10": 1.75, "optB88-vdW": 1.36, "RPBE": 1.11}, "work_function_in_eV": {"rev-vdW-DF2": 5.18, "r²SCAN+rVV10": 5.16, "optB88-vdW": 5.2, "RPBE": 4.91}, "largest_move_in_rev-vdW-DF2_in_Å": 0.2}, {"face": "(111), ending 2", "outer_planes_as_cut_with_their_depths_in_Å": "Pt 0.0; Pt 0.3; Si 1.1; Pt 1.4", "cell_in_Å²": 45.0, "surface_energy_in_J/m²": {"rev-vdW-DF2": 1.5, "r²SCAN+rVV10": 1.67, "optB88-vdW": 1.37, "RPBE": 1.06}, "rev-vdW-DF2_at_the_Si-poor_and_rich_limits": [1.4, 1.59], "work_function_in_eV": {"rev-vdW-DF2": 5.12, "r²SCAN+rVV10": 4.99, "optB88-vdW": 5.14, "RPBE": 4.74}, "largest_move_in_rev-vdW-DF2_in_Å": 0.44}, {"face": "(201), ending 3", "outer_planes_as_cut_with_their_depths_in_Å": "Pt 0.0; Si 0.1; Pt 0.3; Si 0.6", "cell_in_Å²": 47.9, "surface_energy_in_J/m²": {"rev-vdW-DF2": 1.52, "r²SCAN+rVV10": 1.76, "optB88-vdW": 1.35, "RPBE": 1.11}, "work_function_in_eV": {"rev-vdW-DF2": 5.26, "r²SCAN+rVV10": 5.23, "optB88-vdW": 5.28, "RPBE": 4.94}, "largest_move_in_rev-vdW-DF2_in_Å": 0.55}, {"face": "(111), ending 5", "outer_planes_as_cut_with_their_depths_in_Å": "Pt 0.0; Si 0.1; Si 0.2; Pt 0.3", "cell_in_Å²": 45.0, "surface_energy_in_J/m²": {"rev-vdW-DF2": 1.53, "r²SCAN+rVV10": 1.74, "optB88-vdW": 1.38, "RPBE": 1.11}, "work_function_in_eV": {"rev-vdW-DF2": 4.94, "r²SCAN+rVV10": 4.88, "optB88-vdW": 4.96, "RPBE": 4.63}, "largest_move_in_rev-vdW-DF2_in_Å": 0.39}, {"face": "(111), ending 1", "outer_planes_as_cut_with_their_depths_in_Å": "Si 0.0; Pt 0.8; Pt 1.1; Si 1.9", "cell_in_Å²": 45.0, "surface_energy_in_J/m²": {"rev-vdW-DF2": 1.55, "r²SCAN+rVV10": 1.74, "optB88-vdW": 1.44, "RPBE": 1.11}, "work_function_in_eV": {"rev-vdW-DF2": 5.03, "r²SCAN+rVV10": 5.01, "optB88-vdW": 5.05, "RPBE": 4.77}, "largest_move_in_rev-vdW-DF2_in_Å": 2.55, "doubt": "Its atoms moved far, so it's no longer the ending that was cut."}, {"face": "(110), ending 2", "outer_planes_as_cut_with_their_depths_in_Å": "Si 0.0; Si 0.4; Pt2 1.0; Si 1.5", "cell_in_Å²": 40.1, "surface_energy_in_J/m²": {"rev-vdW-DF2": 1.56, "r²SCAN+rVV10": 1.76, "optB88-vdW": 1.46, "RPBE": 1.17}, "rev-vdW-DF2_at_the_Si-poor_and_rich_limits": [1.66, 1.45], "work_function_in_eV": {"rev-vdW-DF2": 4.87, "r²SCAN+rVV10": 4.83, "optB88-vdW": 4.89, "RPBE": 4.6}, "largest_move_in_rev-vdW-DF2_in_Å": 0.8}, {"face": "(110), ending 3", "outer_planes_as_cut_with_their_depths_in_Å": "Si 0.0; Pt 0.5; Pt 0.6; Si 1.1", "cell_in_Å²": 40.1, "surface_energy_in_J/m²": {"rev-vdW-DF2": 1.59, "r²SCAN+rVV10": 1.77, "optB88-vdW": 1.47, "RPBE": 1.17}, "work_function_in_eV": {"rev-vdW-DF2": 5.06, "r²SCAN+rVV10": 5.03, "optB88-vdW": 5.08, "RPBE": 4.78}, "largest_move_in_rev-vdW-DF2_in_Å": 1.07}, {"face": "(010)", "outer_planes_as_cut_with_their_depths_in_Å": "Pt2Si2 0.0; Pt2Si2 1.8; Pt2Si2 3.6; Pt2Si2 5.4", "cell_in_Å²": 33.8, "surface_energy_in_J/m²": {"rev-vdW-DF2": 1.63, "r²SCAN+rVV10": 1.84, "optB88-vdW": 1.52, "RPBE": 1.25}, "work_function_in_eV": {"rev-vdW-DF2": 5.11, "r²SCAN+rVV10": 5.05, "optB88-vdW": 5.13, "RPBE": 4.79}, "largest_move_in_rev-vdW-DF2_in_Å": 0.23}, {"face": "(102), ending 4", "outer_planes_as_cut_with_their_depths_in_Å": "Pt 0.0; Pt 0.6; Si 1.2; Pt 1.3", "cell_in_Å²": 46.4, "surface_energy_in_J/m²": {"rev-vdW-DF2": 1.64, "r²SCAN+rVV10": 1.87, "optB88-vdW": 1.49, "RPBE": 1.19}, "rev-vdW-DF2_at_the_Si-poor_and_rich_limits": [1.55, 1.73], "work_function_in_eV": {"rev-vdW-DF2": 4.89, "r²SCAN+rVV10": 4.73, "optB88-vdW": 4.91, "RPBE": 4.5}, "largest_move_in_rev-vdW-DF2_in_Å": 0.3}, {"face": "(201), ending 2", "outer_planes_as_cut_with_their_depths_in_Å": "Si 0.0; Pt 0.1; Pt 1.1; Si 1.2", "cell_in_Å²": 47.9, "surface_energy_in_J/m²": {"rev-vdW-DF2": 1.65, "r²SCAN+rVV10": 1.9, "optB88-vdW": 1.51, "RPBE": 1.26}, "work_function_in_eV": {"rev-vdW-DF2": 5.3, "r²SCAN+rVV10": 5.27, "optB88-vdW": 5.32, "RPBE": 5.0}, "largest_move_in_rev-vdW-DF2_in_Å": 0.34}, {"face": "(001), ending 4", "outer_planes_as_cut_with_their_depths_in_Å": "Si 0.0; Pt 0.7; Pt 1.3; Si 2.0", "cell_in_Å²": 20.5, "surface_energy_in_J/m²": {"rev-vdW-DF2": 1.66, "r²SCAN+rVV10": 1.91, "optB88-vdW": 1.51, "RPBE": 1.26}, "work_function_in_eV": {"rev-vdW-DF2": 4.93, "r²SCAN+rVV10": 4.9, "optB88-vdW": 4.95, "RPBE": 4.66}, "largest_move_in_rev-vdW-DF2_in_Å": 0.2}, {"face": "(100), ending 2", "outer_planes_as_cut_with_their_depths_in_Å": "Si 0.0; Pt2 1.0; Si 2.0; Si 2.8", "cell_in_Å²": 21.6, "surface_energy_in_J/m²": {"rev-vdW-DF2": 1.66, "r²SCAN+rVV10": 1.9, "optB88-vdW": 1.5, "RPBE": 1.22}, "work_function_in_eV": {"rev-vdW-DF2": 5.16, "r²SCAN+rVV10": 5.13, "optB88-vdW": 5.18, "RPBE": 4.87}, "largest_move_in_rev-vdW-DF2_in_Å": 0.17}, {"face": "(102), ending 1", "outer_planes_as_cut_with_their_depths_in_Å": "Si 0.0; Pt 0.1; Si2 0.4; Pt 0.7", "cell_in_Å²": 46.4, "surface_energy_in_J/m²": {"rev-vdW-DF2": 1.66, "r²SCAN+rVV10": 1.91, "optB88-vdW": 1.51, "RPBE": 1.28}, "rev-vdW-DF2_at_the_Si-poor_and_rich_limits": [1.75, 1.57], "work_function_in_eV": {"rev-vdW-DF2": 4.95, "r²SCAN+rVV10": 4.91, "optB88-vdW": 4.97, "RPBE": 4.68}, "largest_move_in_rev-vdW-DF2_in_Å": 0.46}, {"face": "(201), ending 4", "outer_planes_as_cut_with_their_depths_in_Å": "Pt 0.0; Si 0.3; Si 0.6; Pt 0.9", "cell_in_Å²": 47.9, "surface_energy_in_J/m²": {"rev-vdW-DF2": 1.67, "r²SCAN+rVV10": 1.92, "optB88-vdW": 1.53, "RPBE": 1.27}, "work_function_in_eV": {"rev-vdW-DF2": 5.08, "r²SCAN+rVV10": 5.02, "optB88-vdW": 5.1, "RPBE": 4.77}, "largest_move_in_rev-vdW-DF2_in_Å": 0.24}, {"face": "(101), ending 2", "outer_planes_as_cut_with_their_depths_in_Å": "Si 0.0; Si 0.8; Si 1.5; Pt 1.6", "cell_in_Å²": 29.8, "surface_energy_in_J/m²": {"rev-vdW-DF2": 1.69, "r²SCAN+rVV10": 1.94, "optB88-vdW": 1.57, "RPBE": 1.34}, "rev-vdW-DF2_at_the_Si-poor_and_rich_limits": [1.83, 1.55], "work_function_in_eV": {"rev-vdW-DF2": 4.6, "r²SCAN+rVV10": 4.56, "optB88-vdW": 4.62, "RPBE": 4.36}, "largest_move_in_rev-vdW-DF2_in_Å": 0.71}, {"face": "(102), ending 5", "outer_planes_as_cut_with_their_depths_in_Å": "Pt 0.0; Si 0.6; Pt 0.7; Si 1.0", "cell_in_Å²": 46.4, "surface_energy_in_J/m²": {"rev-vdW-DF2": 1.69, "r²SCAN+rVV10": 1.93, "optB88-vdW": 1.54, "RPBE": 1.28}, "work_function_in_eV": {"rev-vdW-DF2": 4.99, "r²SCAN+rVV10": 4.89, "optB88-vdW": 5.01, "RPBE": 4.66}, "largest_move_in_rev-vdW-DF2_in_Å": 0.38}, {"face": "(110), ending 1", "outer_planes_as_cut_with_their_depths_in_Å": "Pt2 0.0; Si 0.6; Si 1.0; Pt 1.5", "cell_in_Å²": 40.1, "surface_energy_in_J/m²": {"rev-vdW-DF2": 1.71, "r²SCAN+rVV10": 1.92, "optB88-vdW": 1.57, "RPBE": 1.25}, "rev-vdW-DF2_at_the_Si-poor_and_rich_limits": [1.61, 1.82], "work_function_in_eV": {"rev-vdW-DF2": 5.13, "r²SCAN+rVV10": 5.02, "optB88-vdW": 5.15, "RPBE": 4.76}, "largest_move_in_rev-vdW-DF2_in_Å": 0.43}, {"face": "(201), ending 5", "outer_planes_as_cut_with_their_depths_in_Å": "Si 0.0; Si 0.3; Pt 0.6; PtSi 0.9", "cell_in_Å²": 47.9, "surface_energy_in_J/m²": {"rev-vdW-DF2": 1.72, "r²SCAN+rVV10": 1.97, "optB88-vdW": 1.59, "RPBE": 1.35}, "rev-vdW-DF2_at_the_Si-poor_and_rich_limits": [1.8, 1.63], "work_function_in_eV": {"rev-vdW-DF2": 4.99, "r²SCAN+rVV10": 4.97, "optB88-vdW": 5.02, "RPBE": 4.73}, "largest_move_in_rev-vdW-DF2_in_Å": 0.29}, {"face": "(100), ending 1", "outer_planes_as_cut_with_their_depths_in_Å": "Si 0.0; Si 0.8; Pt 1.8; Pt 1.9", "cell_in_Å²": 21.6, "surface_energy_in_J/m²": {"rev-vdW-DF2": 1.74, "r²SCAN+rVV10": 2.02, "optB88-vdW": 1.61, "RPBE": 1.45}, "rev-vdW-DF2_at_the_Si-poor_and_rich_limits": [1.94, 1.55], "work_function_in_eV": {"rev-vdW-DF2": 5.15, "r²SCAN+rVV10": 5.16, "optB88-vdW": 5.17, "RPBE": 4.93}, "largest_move_in_rev-vdW-DF2_in_Å": 0.13, "magnetic_in": ["r²SCAN+rVV10"]}, {"face": "(011), ending 3", "outer_planes_as_cut_with_their_depths_in_Å": "Si2 0.0; Si2 1.0; Pt2 1.9; Pt2 2.2", "cell_in_Å²": 39.5, "surface_energy_in_J/m²": {"rev-vdW-DF2": 1.77, "r²SCAN+rVV10": 1.99, "optB88-vdW": 1.66, "RPBE": 1.38}, "rev-vdW-DF2_at_the_Si-poor_and_rich_limits": [1.99, 1.56], "work_function_in_eV": {"rev-vdW-DF2": 4.43, "r²SCAN+rVV10": 4.38, "optB88-vdW": 4.46, "RPBE": 4.2}, "largest_move_in_rev-vdW-DF2_in_Å": 1.75, "doubt": "Its atoms moved far, so it's no longer the ending that was cut."}, {"face": "(101), ending 4", "outer_planes_as_cut_with_their_depths_in_Å": "Si 0.0; Pt2 0.2; Pt 1.7; Pt 1.8", "cell_in_Å²": 29.8, "surface_energy_in_J/m²": {"rev-vdW-DF2": 1.78, "r²SCAN+rVV10": 2.01, "optB88-vdW": 1.61, "RPBE": 1.32}, "rev-vdW-DF2_at_the_Si-poor_and_rich_limits": [1.64, 1.93], "work_function_in_eV": {"rev-vdW-DF2": 4.98, "r²SCAN+rVV10": 4.85, "optB88-vdW": 5.0, "RPBE": 4.61}, "largest_move_in_rev-vdW-DF2_in_Å": 0.35}, {"face": "(201), ending 6", "outer_planes_as_cut_with_their_depths_in_Å": "Si 0.0; Pt 0.3; PtSi 0.6; PtSi 1.7", "cell_in_Å²": 47.9, "surface_energy_in_J/m²": {"rev-vdW-DF2": 1.79, "r²SCAN+rVV10": 2.05, "optB88-vdW": 1.65, "RPBE": 1.38}, "work_function_in_eV": {"rev-vdW-DF2": 5.12, "r²SCAN+rVV10": 5.05, "optB88-vdW": 5.14, "RPBE": 4.8}, "largest_move_in_rev-vdW-DF2_in_Å": 0.36}, {"face": "(011), ending 1", "outer_planes_as_cut_with_their_depths_in_Å": "Pt2 0.0; Pt2 0.4; Si2 1.2; Si2 2.2", "cell_in_Å²": 39.5, "surface_energy_in_J/m²": {"rev-vdW-DF2": 1.85, "r²SCAN+rVV10": 2.11, "optB88-vdW": 1.65, "RPBE": 1.34}, "rev-vdW-DF2_at_the_Si-poor_and_rich_limits": [1.64, 2.07], "work_function_in_eV": {"rev-vdW-DF2": 5.21, "r²SCAN+rVV10": 5.06, "optB88-vdW": 5.23, "RPBE": 4.8}, "largest_move_in_rev-vdW-DF2_in_Å": 0.3}, {"face": "(201), ending 1", "outer_planes_as_cut_with_their_depths_in_Å": "Pt 0.0; Si 0.2; Pt 0.3; Pt 1.3", "cell_in_Å²": 47.9, "surface_energy_in_J/m²": {"rev-vdW-DF2": 1.89, "r²SCAN+rVV10": 2.17, "optB88-vdW": 1.71, "RPBE": 1.43}, "rev-vdW-DF2_at_the_Si-poor_and_rich_limits": [1.8, 1.98], "work_function_in_eV": {"rev-vdW-DF2": 5.31, "r²SCAN+rVV10": 5.22, "optB88-vdW": 5.34, "RPBE": 4.95}, "largest_move_in_rev-vdW-DF2_in_Å": 0.53}, {"face": "(011), ending 2", "outer_planes_as_cut_with_their_depths_in_Å": "Pt2 0.0; Si2 0.9; Si2 1.9; Pt2 2.7", "cell_in_Å²": 39.5, "surface_energy_in_J/m²": {"rev-vdW-DF2": 1.93, "r²SCAN+rVV10": 2.21, "optB88-vdW": 1.75, "RPBE": 1.46}, "work_function_in_eV": {"rev-vdW-DF2": 5.2, "r²SCAN+rVV10": 5.09, "optB88-vdW": 5.22, "RPBE": 4.83}, "largest_move_in_rev-vdW-DF2_in_Å": 0.58}, {"face": "(100), ending 3", "outer_planes_as_cut_with_their_depths_in_Å": "Pt 0.0; Pt 0.1; Si 1.0; Si 1.9", "cell_in_Å²": 21.6, "surface_energy_in_J/m²": {"rev-vdW-DF2": 1.94, "r²SCAN+rVV10": 2.22, "optB88-vdW": 1.74, "RPBE": 1.45}, "rev-vdW-DF2_at_the_Si-poor_and_rich_limits": [1.74, 2.13], "work_function_in_eV": {"rev-vdW-DF2": 5.45, "r²SCAN+rVV10": 5.32, "optB88-vdW": 5.47, "RPBE": 5.04}, "largest_move_in_rev-vdW-DF2_in_Å": 0.5}, {"face": "(001), ending 1", "outer_planes_as_cut_with_their_depths_in_Å": "Pt 0.0; Pt 0.7; Si 1.3; Si 2.3", "cell_in_Å²": 20.5, "surface_energy_in_J/m²": {"rev-vdW-DF2": 1.95, "r²SCAN+rVV10": 2.23, "optB88-vdW": 1.7, "RPBE": 1.43}, "rev-vdW-DF2_at_the_Si-poor_and_rich_limits": [1.75, 2.16], "work_function_in_eV": {"rev-vdW-DF2": 5.2, "r²SCAN+rVV10": 5.07, "optB88-vdW": 5.21, "RPBE": 4.8}, "largest_move_in_rev-vdW-DF2_in_Å": 0.85}, {"face": "(001), ending 3", "outer_planes_as_cut_with_their_depths_in_Å": "Si 0.0; Si 1.0; Pt 1.7; Pt 2.3", "cell_in_Å²": 20.5, "surface_energy_in_J/m²": {"rev-vdW-DF2": 1.98, "r²SCAN+rVV10": 2.26, "optB88-vdW": 1.85, "RPBE": 1.6}, "rev-vdW-DF2_at_the_Si-poor_and_rich_limits": [2.18, 1.77], "work_function_in_eV": {"rev-vdW-DF2": 5.0, "r²SCAN+rVV10": 5.02, "optB88-vdW": 5.03, "RPBE": 4.79}, "largest_move_in_rev-vdW-DF2_in_Å": 0.25}, {"face": "(102), ending 2", "outer_planes_as_cut_with_their_depths_in_Å": "Si 0.0; Si 0.1; Pt 0.3; Si 0.4", "cell_in_Å²": 46.4, "surface_energy_in_J/m²": {"rev-vdW-DF2": 1.98, "r²SCAN+rVV10": 2.24, "optB88-vdW": 1.83, "RPBE": 1.55}, "rev-vdW-DF2_at_the_Si-poor_and_rich_limits": [2.07, 1.89], "work_function_in_eV": {"rev-vdW-DF2": 5.16, "r²SCAN+rVV10": 5.13, "optB88-vdW": 5.19, "RPBE": 4.87}, "largest_move_in_rev-vdW-DF2_in_Å": 0.66}, {"face": "(001), ending 2", "outer_planes_as_cut_with_their_depths_in_Å": "Pt 0.0; Si 0.7; Si 1.7; Pt 2.3", "cell_in_Å²": 20.5, "surface_energy_in_J/m²": {"rev-vdW-DF2": 2.1, "r²SCAN+rVV10": 2.38, "optB88-vdW": 1.92, "RPBE": 1.66}, "work_function_in_eV": {"rev-vdW-DF2": 5.0, "r²SCAN+rVV10": 4.89, "optB88-vdW": 5.02, "RPBE": 4.65}, "largest_move_in_rev-vdW-DF2_in_Å": 0.47}, {"face": "(101), ending 1", "outer_planes_as_cut_with_their_depths_in_Å": "Si 0.0; Si 0.7; Si 1.5; Si 2.2", "cell_in_Å²": 29.8, "surface_energy_in_J/m²": {"rev-vdW-DF2": 2.14, "r²SCAN+rVV10": 2.4, "optB88-vdW": 2.02, "RPBE": 1.77}, "rev-vdW-DF2_at_the_Si-poor_and_rich_limits": [2.42, 1.86], "work_function_in_eV": {"rev-vdW-DF2": 5.0, "r²SCAN+rVV10": 5.01, "optB88-vdW": 5.03, "RPBE": 4.78}, "largest_move_in_rev-vdW-DF2_in_Å": 0.95}, {"face": "(102), ending 3", "outer_planes_as_cut_with_their_depths_in_Å": "Pt 0.0; Si 0.1; Pt 0.7; Pt 1.3", "cell_in_Å²": 46.4, "surface_energy_in_J/m²": {"rev-vdW-DF2": 2.26, "r²SCAN+rVV10": 2.53, "optB88-vdW": 2.07, "RPBE": 1.76}, "rev-vdW-DF2_at_the_Si-poor_and_rich_limits": [2.17, 2.35], "work_function_in_eV": {"rev-vdW-DF2": 4.85, "r²SCAN+rVV10": 4.72, "optB88-vdW": 4.88, "RPBE": 4.51}, "largest_move_in_rev-vdW-DF2_in_Å": 0.5}, {"face": "(101), ending 5", "outer_planes_as_cut_with_their_depths_in_Å": "Pt 0.0; Pt 0.1; Pt2 1.6; Si 1.8", "cell_in_Å²": 29.8, "surface_energy_in_J/m²": {"rev-vdW-DF2": 2.75, "r²SCAN+rVV10": 3.06, "optB88-vdW": 2.55, "RPBE": 2.21}, "rev-vdW-DF2_at_the_Si-poor_and_rich_limits": [2.46, 3.03], "work_function_in_eV": {"rev-vdW-DF2": 4.82, "r²SCAN+rVV10": 4.59, "optB88-vdW": 4.85, "RPBE": 4.38}, "largest_move_in_rev-vdW-DF2_in_Å": 0.4}], "lowest": {"rev-vdW-DF2": "(011), ending 4", "r²SCAN+rVV10": "(011), ending 4", "optB88-vdW": "(011), ending 4", "RPBE": "(011), ending 4"}, "lowest_slab_in_rev-vdW-DF2": {"cell": {"a_Å": 5.657, "b_Å": 6.983, "c_Å": 28.0, "alpha": 90.0, "beta": 90.0, "gamma": 90.0}, "fractional_positions": "Si 0.8208 0.0887 0.2167; Si 0.6791 0.5887 0.2166; Pt 0.9977 0.3858 0.2515; Pt 0.5022 0.8858 0.2515; Pt 0.9925 0.7941 0.2578; Pt 0.5074 0.2941 0.2578; Si 0.1796 0.0903 0.2837; Si 0.3202 0.5903 0.2837; Si 0.8070 0.3352 0.3256; Si 0.6929 0.8351 0.3257; Pt 0.9961 0.6258 0.3574; Pt 0.5039 0.1258 0.3574; Pt 0.0073 0.0467 0.3667; Pt 0.4927 0.5467 0.3667; Si 0.1818 0.3411 0.3983; Si 0.3182 0.8411 0.3983; Si 0.8209 0.5953 0.4356; Si 0.6791 0.0953 0.4356; Pt 0.9940 0.8928 0.4663; Pt 0.5060 0.3928 0.4663; Pt 0.0060 0.3103 0.4788; Pt 0.4940 0.8103 0.4788; Si 0.1791 0.6078 0.5095; Si 0.3209 0.1078 0.5095; Si 0.8184 0.8621 0.5468; Si 0.6819 0.3620 0.5468; Pt 0.9929 0.1565 0.5785; Pt 0.5075 0.6564 0.5785; Pt 0.0041 0.5774 0.5878; Pt 0.4962 0.0773 0.5878; Si 0.1932 0.8680 0.6195; Si 0.3073 0.3680 0.6195; Si 0.8208 0.1129 0.6614; Si 0.6802 0.6129 0.6614; Pt 0.0080 0.4091 0.6874; Pt 0.4931 0.9090 0.6874; Pt 0.0027 0.8174 0.6937; Pt 0.4983 0.3174 0.6936; Si 0.1798 0.1144 0.7285; Si 0.3214 0.6145 0.7285"}, "run_times": ["rev-vdW-DF2 relaxation of a slab, 37 runs (18 to 48 atoms): 23 to 108 s each on 16 vCPUs (AMD EPYC).", "rev-vdW-DF2 single point, with a search for lower electronic states, 37 runs (18 to 48 atoms): 48 to 171 s each on 16 vCPUs (AMD EPYC).", "r²SCAN+rVV10 single point, with a search for lower electronic states, 37 runs (18 to 48 atoms): 64 to 607 s each on 16 vCPUs (AMD EPYC).", "optB88-vdW single point, with a search for lower electronic states, 37 runs (18 to 48 atoms): 12 to 41 s each on 16 vCPUs (AMD EPYC).", "RPBE single point, with a search for lower electronic states, 37 runs (18 to 48 atoms): 10 to 37 s each on 16 vCPUs (AMD EPYC)."]}